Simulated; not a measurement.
{"film": "amorphous In–Ga oxide (In:Ga = 1:5)", "defect": "an oxygen vacancy", "series": "Oxygen vacancies in amorphous In–Ga oxide (In:Ga = 1:5), from site to site", "method": "Plane-wave PAW DFT in our DFT code, at the one k-point (¼, ¼, ¼) and at the film's own fixed lattice. r²SCAN found the structures, with the middle of a smooth cutoff at 330 eV in the searches and then at 540 eV. HSE06, DD-PBE0 and HISS are single points at those structures, at 510 eV. DD-PBE0 has 1/ε∞ = 0.298 of exact exchange, by the film's calculated ε∞, and HISS is a double range-separated hybrid. An even number of electrons was relaxed without spin, and then tested for a lower magnetic state in r²SCAN, but in the hybrids only at saddles with a narrow gap. \"HSE06, relaxed\" is no single point, but has each structure converged again in HSE06. At each charge DFT relaxed starting structures about the site, and for a full shell that stayed there a learned potential proposed more. The lowest form at the site was taken, which needn't be the lowest in the cell. Where hops were searched, it then settled, step by step, into any lower minimum that it reaches with its electrons kept, either over less than 0.2 eV or, if that minimum is no hop away, by a way no higher than its lowest hop. Values are for the settled form unless they say otherwise. A vacancy lies at that O site of the perfect film which is left over when all O are matched to those by the least movement, so it can move while trapped electrons stay on some of the same metals. An ionised one often settles at another site, and its main level then includes that move. Annealing, which wasn't done, would let an ionised one find lower sites and the glass close up further about it, and so raise its levels. A hop moves an O or H by over 1.5 Å to another site, or changes what an H is bonded to. It keeps any trapped electrons at every minimum and saddle on its way, and in r²SCAN has a barrier back of at least 0.15 eV. Its barrier is r²SCAN's highest saddle over the start, with no zero-point energy or correction for images. Where it has several, those within 0.1 eV of that one were tested too, and some lower ones, as where its prefactor is large. Its rate adds the waiting time over any of them that lengthens the wait by a quarter or more in some method. An untested one may still be the slowest. A rate is along that one way, and counts no time in any minimum but the start. A hop's end may fall further. A single hop may be undone, so these aren't the activation energies of diffusion. Climbing-image nudged elastic bands (NEBs) ran towards the likeliest neighbouring minima. A saddle was sought at each hump, and any that converged was relaxed down both sides, until saddles, or NEBs with no hump, joined the two ends, or a few rounds had run. The lowest hops found are given, with each sort of end in turn. Rates are from harmonic transition-state theory with quantum modes and no thermal expansion, times Skodje and Truhlar's tunnelling factor for a parabolic barrier. A prefactor is one saddle's rate divided by exp(−barrier/kT), so it includes the zero-point energy, which the barrier leaves out. Every method's rate has r²SCAN's prefactor, in which any other mode within 15 cm⁻¹ of zero counts as 15. The modes are the whole cell's, at the lower cutoff. Structures and charges are r²SCAN's. In, Ga and Zn count as bonded to O within 2.65, 2.35 and 2.5 Å, and to H within 2.45, 2.2 and 2.25. A bond to O is broken or made if it passes that by 0.15 Å on both sides. Coordinates are in Å from the O, the vacant site, the H or the middle of two H.", "film's_making": "The film is modelled by 8 cubic, periodic and stoichiometric cells of 180 atoms, with no surface and no hydrogen of their own. A learned potential cooled each from a melt, at 10 K/ps from 1,900 to 700 K, at no pressure. r²SCAN relaxed the cells to zero pressure, though a cube keeps a shear stress of about 1 GPa, and aged them: it put a vacancy (neutral, and +2) or a proton at each O, or a hydride beside each metal atom, relaxed, undid that and relaxed again, and kept any form that was over 0.04 eV lower with no O–O or metal–metal bond. A wider search can still find lower ones. A sputtered or ALD film isn't made so, and its structure may differ.", "known_errors": "At 34 sites r²SCAN's search was repeated with twice the effort and another seed. Of their 50 lowest barriers, 37 stayed within 0.05 eV. The rest moved by a median of 24%, and three several-fold, mostly as the defect began in another form. At the full cutoff and with opposite finite differences, 12 hops' r²SCAN prefactors moved by 0.08 of a decade (root mean square; 20%), but the harmonic approximation itself wasn't tested. Converged again in cells eight times as large, in r²SCAN at the lower cutoff, 61 barriers moved by 0.10 eV (root mean square; 12% of their mean), and most where the defect rearranges the film widely. Nine more had saddles whose filled level lay over r²SCAN's conduction edge or within 0.3 eV of it, and at least four of those ionised. Even with their electrons kept at the defect, the nine fell by 25% on average (17% in HSE06 at those structures), and two by over 75%. At the same structures, 31 r²SCAN barriers differed in VASP by 0.05 eV (root mean square; 6%). Against the RPA at the same structures, 36 barriers of defects with H were on average 12% lower in r²SCAN, and 7 to 8% in HSE06 and DD-PBE0, while HISS's scattered by 12%. For 24 of bare vacancies, the root mean square difference was 5% in HSE06 and DD-PBE0, 10% in r²SCAN and 14% in HISS. ", "lab_check": "We found no measured barrier or rate that is known to be this defect's, so these values are unchecked. Models of films' anneals and transistors' drift that were built on like calculations have missed their tests against measurements.", "cell": {"atoms": "In12 Ga60 O108", "side_Å": 13.13, "film's_density_g/cm³": 5.5}, "site": "cell 6, site 127 (InGa2), an O that was chosen at random, apart from its cell's others", "charges": [{"charge": "+2", "start": {"vacant_O_site_in_the_perfect_film": {"its_metals_(and_how_many_O_each_has)": "Ga at 1.83 Å (4 O), Ga at 1.90 Å (5 O), In at 2.12 Å (6 O)", "Bader_charge_e": -1.33, "electron's_potential_energy_over_the_mean_at_O_eV": 0.1}}, "search": "11 relaxations at neighbouring places, 17 NEBs and 19 saddles", "hops": [{"hop": "the vacancy moves", "saddles_on_the_way": 1, "film's_change": {"furthest_move": "O by 1.92 Å", "move_over_0.5_Å": "5 O, 3 Ga and 1 In", "bonds_broken": "2 In–O and 2 Ga–O", "bonds_made": "1 In–O and 3 Ga–O"}, "saddle": {"its_unstable_mode_moves_most": "Ga", "moving_O's_metals": "Ga at 1.76 Å (4 O), In at 2.01 Å (5 O)", "atoms_within_3.5_Å_of_the_moving_O_xyz": "O 0.00 0.00 0.00; Ga 0.31 -1.11 -1.34; In -1.18 -0.33 1.60; Ga 0.53 2.65 -0.35; O 1.34 2.19 1.11; O 2.86 -0.62 0.29; O -1.29 -1.59 -2.17; O 0.80 -0.10 -2.93; O -2.61 0.91 -1.35; Ga 2.83 1.15 0.97; O 1.77 -2.18 -1.59; O -0.27 0.84 3.11; O -2.39 1.50 1.60; O -3.02 -1.10 0.78; Ga -2.52 2.23 -0.07; In -1.41 0.33 -3.15; O 1.82 2.50 -1.63", "imaginary_wavenumber_cm⁻¹": 90}, "end": {"metals_about_the_emptied_site": "InGa2"}, "end_over_the_start_eV": {"r²SCAN": -0.93, "HSE06": -0.98, "DD-PBE0": -1.01, "HISS": -1.06, "HSE06, relaxed": -1.0}, "barrier_eV": {"r²SCAN": 0.32, "HSE06": 0.29, "DD-PBE0": 0.27, "HISS": 0.25, "HSE06, relaxed": 0.3}, "barrier's_range_across_methods": {"eV": 0.08, "percent_of_their_mean": 26}, "zero-point_change_eV": 0.0, "rates": {"100 °C": {"prefactor_THz": 7.7, "log10_of_the_rate_per_second": {"r²SCAN": 8.5, "HSE06": 8.9, "DD-PBE0": 9.2, "HISS": 9.5, "HSE06, relaxed": 8.9}, "range_in_decades": 1.0}, "250 °C": {"prefactor_THz": 8.8, "log10_of_the_rate_per_second": {"r²SCAN": 9.8, "HSE06": 10.1, "DD-PBE0": 10.3, "HISS": 10.5, "HSE06, relaxed": 10.1}, "range_in_decades": 0.7}, "400 °C": {"prefactor_THz": 9.4, "log10_of_the_rate_per_second": {"r²SCAN": 10.5, "HSE06": 10.8, "DD-PBE0": 10.9, "HISS": 11.1, "HSE06, relaxed": 10.8}, "range_in_decades": 0.6}}}, {"hop": "the vacancy moves", "saddles_on_the_way": 1, "film's_change": {"furthest_move": "O by 1.55 Å", "move_over_0.5_Å": "3 O", "bonds_broken": "2 Ga–O", "bonds_made": "1 In–O and 1 Ga–O"}, "saddle": {"its_unstable_mode_moves_most": "O", "moving_O's_metals": "Ga at 1.79 Å (4 O), Ga at 1.80 Å (4 O)", "atoms_within_3.5_Å_of_the_moving_O_xyz": "O 0.00 0.00 0.00; Ga 1.48 -0.80 -0.60; Ga -0.28 0.31 1.75; Ga -0.21 -2.43 1.07; O -1.48 -1.18 1.99; O 1.39 -2.50 0.18; O -0.60 2.08 1.95; O 1.56 -0.99 -2.41; O 3.05 -0.05 -0.12; O 1.05 -0.27 2.88; O -3.14 -0.05 0.13; In -0.28 3.35 0.25; O -2.07 2.61 -0.64", "imaginary_wavenumber_cm⁻¹": 136}, "end": {"metals_about_the_emptied_site": "Ga3"}, "end_over_the_start_eV": {"r²SCAN": 0.15, "HSE06": 0.26, "DD-PBE0": 0.3, "HISS": 0.36, "HSE06, relaxed": 0.26}, "barrier_eV": {"r²SCAN": 0.41, "HSE06": 0.5, "DD-PBE0": 0.54, "HISS": 0.62, "HSE06, relaxed": 0.51}, "barrier's_range_across_methods": {"eV": 0.21, "percent_of_their_mean": 40}, "zero-point_change_eV": -0.04, "rates": {"100 °C": {"prefactor_THz": 18.0, "log10_of_the_rate_per_second": {"r²SCAN": 7.7, "HSE06": 6.5, "DD-PBE0": 5.9, "HISS": 4.8, "HSE06, relaxed": 6.4}, "range_in_decades": 2.8}, "250 °C": {"prefactor_THz": 16.0, "log10_of_the_rate_per_second": {"r²SCAN": 9.2, "HSE06": 8.4, "DD-PBE0": 8.0, "HISS": 7.2, "HSE06, relaxed": 8.3}, "range_in_decades": 2.0}, "400 °C": {"prefactor_THz": 15.0, "log10_of_the_rate_per_second": {"r²SCAN": 10.1, "HSE06": 9.4, "DD-PBE0": 9.1, "HISS": 8.5, "HSE06, relaxed": 9.4}, "range_in_decades": 1.6}}}, {"hop": "the vacancy moves", "saddles_on_the_way": 1, "film's_change": {"furthest_move": "O by 2.57 Å", "move_over_0.5_Å": "3 O and 1 Ga", "bonds_broken": "1 In–O and 5 Ga–O", "bonds_made": "1 In–O and 3 Ga–O"}, "saddle": {"its_unstable_mode_moves_most": "O", "moving_O's_metals": "Ga at 1.79 Å (4 O), Ga at 2.11 Å (5 O)", "atoms_within_3.5_Å_of_the_moving_O_xyz": "O 0.00 0.00 0.00; Ga -1.02 1.29 -0.71; Ga 1.08 0.44 1.76; Ga 0.96 -1.64 -1.42; Ga -0.70 -2.07 1.14; O -0.57 -2.42 -0.64; O 0.68 -1.40 2.04; O 1.66 1.90 0.72; O 2.57 -0.86 -0.77; Ga 2.66 1.07 -0.61; O -1.42 2.70 0.40; O -2.62 0.84 -1.58; O -0.47 2.25 -2.28; O 0.60 -0.79 -3.09; Ga 0.69 1.08 -3.14; O 0.27 1.18 3.25", "imaginary_wavenumber_cm⁻¹": 110}, "end": {"metals_about_the_emptied_site": "Ga4"}, "end_over_the_start_eV": {"r²SCAN": -0.04, "HSE06": 0.01, "DD-PBE0": 0.03, "HISS": 0.01, "HSE06, relaxed": 0.01}, "barrier_eV": {"r²SCAN": 0.68, "HSE06": 0.76, "DD-PBE0": 0.8, "HISS": 0.84, "HSE06, relaxed": 0.76}, "barrier's_range_across_methods": {"eV": 0.16, "percent_of_their_mean": 21}, "zero-point_change_eV": -0.06, "rates": {"100 °C": {"prefactor_THz": 390.0, "log10_of_the_rate_per_second": {"r²SCAN": 5.4, "HSE06": 4.4, "DD-PBE0": 3.7, "HISS": 3.2, "HSE06, relaxed": 4.4}, "range_in_decades": 2.2}, "250 °C": {"prefactor_THz": 320.0, "log10_of_the_rate_per_second": {"r²SCAN": 8.0, "HSE06": 7.2, "DD-PBE0": 6.8, "HISS": 6.4, "HSE06, relaxed": 7.2}, "range_in_decades": 1.6}, "400 °C": {"prefactor_THz": 300.0, "log10_of_the_rate_per_second": {"r²SCAN": 9.4, "HSE06": 8.8, "DD-PBE0": 8.5, "HISS": 8.2, "HSE06, relaxed": 8.8}, "range_in_decades": 1.2}}}]}, {"charge": "0", "start": {"vacant_O_site_in_the_perfect_film": {"its_metals_(and_how_many_O_each_has)": "Ga at 1.83 Å (4 O), Ga at 1.90 Å (5 O), In at 2.12 Å (6 O)", "Bader_charge_e": -1.33, "electron's_potential_energy_over_the_mean_at_O_eV": 0.1}, "trapped_electrons": {"of_the_highest_filled_level": "Ga with 3 O has 23% (and gains 0.72 e), In with 5 O has 17% (and gains 0.51 e)", "closest_of_those_metals": "Ga–In at 2.66 Å, against 3.04 in the perfect film"}}, "search": "12 relaxations at neighbouring places, 30 NEBs and 28 saddles", "ionising": "It can give electrons to the conduction band. In r²SCAN the lowest such way found has its top 1.65 eV over the start. That is only an upper bound, and has no rate, since the band lies well over its true edge at this k-point. That way is lower than any hop that was found at this charge, so in r²SCAN it would probably ionise first.", "hops": [{"hop": "the vacancy moves", "saddles_on_the_way": 2, "film's_change": {"furthest_move": "O by 2.58 Å", "move_over_0.5_Å": "3 O and 1 In", "bonds_broken": "3 In–O and 2 Ga–O", "bonds_made": "2 In–O and 1 Ga–O"}, "saddle": {"its_unstable_mode_moves_most": "O", "moving_O's_metals": "Ga at 1.89 Å (4 O), Ga at 1.90 Å (4 O), Ga at 1.98 Å (4 O)", "atoms_within_3.5_Å_of_the_moving_O_xyz": "O 0.00 0.00 0.00; Ga -0.08 -1.89 -0.06; Ga 1.58 0.72 0.78; Ga -0.54 1.02 -1.61; O 1.00 0.49 -2.53; O -1.76 -1.99 0.82; In -1.85 1.95 0.76; O 0.93 1.33 2.32; O -0.03 -2.12 -1.90; O 2.18 1.92 -0.47; O 3.14 -0.30 0.83; Ga -2.05 -1.07 2.41; O -0.74 2.87 -1.84", "imaginary_wavenumber_cm⁻¹": 230}, "end": {"trapped_electrons": {"of_the_highest_filled_level": "Ga with 3 O has 19% (and gains 0.85 e), Ga with 4 O has 10% (and gains 0.41 e)", "closest_of_those_metals": "Ga–Ga at 2.55 Å, against 3.60 in the perfect film"}, "metals_about_the_emptied_site": "Ga3"}, "end_over_the_start_eV": {"r²SCAN": 0.42, "HSE06": 0.53, "DD-PBE0": 0.6, "HISS": 0.73, "HSE06, relaxed": 0.53}, "barrier_eV": {"r²SCAN": 1.77, "HSE06": 1.99, "DD-PBE0": 2.13, "HISS": 2.36, "HSE06, relaxed": 1.99}, "barrier's_range_across_methods": {"eV": 0.59, "percent_of_their_mean": 29}, "zero-point_change_eV": -0.09, "rates": {"100 °C": {"prefactor_THz": 380.0, "log10_of_the_rate_per_second": {"r²SCAN": -9.4, "HSE06": -12.3, "DD-PBE0": -14.2, "HISS": -17.3, "HSE06, relaxed": -12.3}, "range_in_decades": 7.9}, "250 °C": {"prefactor_THz": 250.0, "log10_of_the_rate_per_second": {"r²SCAN": -2.7, "HSE06": -4.8, "DD-PBE0": -6.1, "HISS": -8.3, "HSE06, relaxed": -4.8}, "range_in_decades": 5.6}, "400 °C": {"prefactor_THz": 210.0, "log10_of_the_rate_per_second": {"r²SCAN": 1.0, "HSE06": -0.6, "DD-PBE0": -1.6, "HISS": -3.3, "HSE06, relaxed": -0.6}, "range_in_decades": 4.4}}, "notes": ["At the saddle, in r²SCAN, HSE06, DD-PBE0, HISS and relaxed HSE06, two electrons are unpaired, though the structure was found without spin."]}]}], "note_on_the_runs": "A run of rough relaxations has up to four, with the time of all and the steps of the longest.", "run_times": ["rough r²SCAN relaxations of a search, in our DFT code, 6 runs (179 atoms): 665 to 2,346 s each on 4 vCPUs (AMD EPYC, Intel Xeon).", "rough r²SCAN bands, with their saddles and descents, in our DFT code, 47 runs (179 atoms): 305 to 7,412 s each on 4 vCPUs (AMD EPYC, Intel Xeon).", "r²SCAN saddle search and single point, in our DFT code, 5 runs (179 atoms): 454 to 2,049 s each on 8 vCPUs (Intel Xeon).", "single points in HSE06, DD-PBE0, HISS, with the search for lower states, in our DFT code, 8 runs (179 atoms): 38 to 216 s each on one H100.", "HSE06 saddle search and single point, in our DFT code, 4 runs (179 atoms): 29 to 93 s each on one H100.", "r²SCAN relaxation and single point, in our DFT code, 4 runs (179 atoms): 392 to 447 s each on 8 vCPUs (Intel Xeon).", "HSE06 relaxation and single point, in our DFT code, 4 runs (179 atoms): 22 to 42 s each on one H100.", "the whole cell's rough r²SCAN force constants, by finite differences, in our DFT code, 6 runs (179 atoms): 192 to 239 s each on one H100."]}